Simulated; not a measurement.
{"formula": "TiNb5Rh6", "space_group": "Immm", "property": "orbital make-up of the electronic states", "method": {"name": "r²SCAN, with Löwdin's projections of the states", "program": "our DFT code", "known_error": "In our tests on 61 crystals, our DFT code and VASP agreed within 0.05 eV on a centre and 1 point on a share nine times in ten, but another choice of orbitals often changes a share by 10 to 60% of itself, and typically moves a centre by 0.1 eV, or by 0.3 for an early metal's d and 0.7 for a metal's p."}, "notes": ["Our DFT code projects the states on free atoms' orbitals, made orthogonal by Löwdin's method, and our own script averages over energy, so counts and shares are approximate.", "A shell's centre is the mean energy of the middle 80% of its filled states, over all its element's atoms, and its marks are the means around their 10% and 90% points. Its count includes its share of the bonds, so a formally empty shell has one too.", "Energies are from the Fermi level, and states are counted down to −12 eV, or −17 for Ti 3d and Nb 4d. A shell may have gaps between its marks, so its centre is a mean and needn't be a level. Weight in a distant band can pull a mark far out, and the centre too.", "Densities of states are of both spins, and are converged to about 5%, except beside narrow peaks and in dips. Those at the Fermi level are averaged over about 0.1 eV, so beside a steep edge they take in its tail.", "The rest of the states lies in shells that aren't named, such as most elements' outer s, or in no orbital, as between the atoms. Most metals' empty p shells aren't projected on, so their neighbours' counts and shares take in part of that weight."], "values": {"filled_shells": {"Ti 3d": {"electrons_per_atom": 2.7, "centre_eV": -3.0, "lower_mark_eV": -5.1, "upper_mark_eV": -0.8}, "Nb 4d": {"electrons_per_atom": 4.1, "centre_eV": -2.82, "lower_mark_eV": -5.1, "upper_mark_eV": -0.6}, "Rh 4d": {"electrons_per_atom": 8.2, "centre_eV": -3.44, "lower_mark_eV": -5.0, "upper_mark_eV": -1.6}}, "states_at_the_fermi_level_per_eV_per_atom": 0.69, "mean_states_per_eV_per_atom_in_ranges_from_the_fermi_level": {"−1.5 to 0 eV": 0.72, "−0.3 to 0 eV": 0.51, "0 to 0.3 eV": 0.89, "0 to 1.5 eV": 1.06}, "shares_at_the_fermi_level_percent": {"Nb 4d": 53, "Rh 4d": 36, "Ti 3d": 4, "the rest": 7}, "states_at_the_fermi_level_per_eV_per_atom_of_its_element": {"Ti 3d": 0.32, "Nb 4d": 0.88, "Rh 4d": 0.5}}, "structure": {"cell": {"a": 4.233, "b": 7.212, "c": 12.235}, "sites": [["Ti", "2a", 0, 0, 0], ["Nb", "2d", 0.5, 0, 0.5], ["Nb", "4i", 0, 0, 0.357], ["Nb", "4j", 0.5, 0, 0.1939], ["Rh", "4h", 0, 0.2928, 0.5], ["Rh", "8l", 0, 0.2239, 0.1654]], "relaxed_in": "r²SCAN", "starting_structure": "a guess, made by putting other elements into another crystal's structure, and relaxing or resizing it with learned potentials"}, "ground_state": {"method": "r²SCAN", "program": "our DFT code", "energy_above_hull_meV_per_atom": 0, "magnetic_order": "none"}, "notes_on_the_results": {"notes": ["Within 1.5 eV of the Fermi level the density of states, per eV and atom and averaged over about 0.1 eV, is highest (1.21) at +0.90 eV. Within 1.5 eV of the Fermi level it is lowest (0.31) at −0.30 eV."]}, "run_times": {"this_property": ["Our DFT code, r²SCAN single point with density of states (12 atoms, 9×9×9 k-mesh, 16×16×16 k-mesh for the density of states): 63 s on 16 vCPUs (AMD EPYC)."]}}